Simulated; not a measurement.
{"formula": "Ca2Pd3P4", "space_group": "I4/mmm", "property": "Bader charges", "method": {"name": "r²SCAN, with Bader's analysis of the density", "program": "our DFT code", "known_error": "In our tests on over 100 crystals, our DFT code's and VASP's mean charges of an element differed by 0.01 e in the median, and by about 0.3 e at most, in perchlorates, where our DFT code's match a calculation with all the electrons."}, "notes": ["Sites are numbered by element in the order of the structure's list, and are given only where an element's atoms differ by 0.05 e or more.", "A Bader charge is not an oxidation state: in a salt it's usually smaller, and in an alloy it also counts how the atoms share the space.", "Our own script averages the atoms' charges, and gives any maximum of the density on a bond between two like atoms of a non-metal or metalloid to those atoms.", "Electrons between the atoms, as in an electride, count as an atom's unless the density has a maximum there."], "structure": {"cell": {"a": 4.124, "c": 38.421}, "sites": [["Ca", "4e", 0, 0, 0.0637], ["Ca", "4e", 0, 0, 0.1841], ["Pd", "4c", 0, 0.5, 0], ["Pd", "4d", 0, 0.5, 0.25], ["Pd", "4e", 0, 0, 0.3466], ["P", "4e", 0, 0, 0.2844], ["P", "4e", 0, 0, 0.4663], ["P", "8g", 0, 0.5, 0.1215]], "relaxed_in": "r²SCAN", "starting_structure": "a guess, made by putting other elements into another crystal's structure, and relaxing or resizing it with learned potentials"}, "values": {"mean_charges_e": {"Ca": 1.45, "Pd": -0.29, "P": -0.51}, "charges_of_unlike_sites_e": {"Pd1": -0.26, "Pd2": -0.22, "Pd3": -0.38, "P1": -0.5, "P2": -0.59, "P3": -0.48}, "mean_basin_volumes_Å3": {"Ca": 13.2, "Pd": 17.9, "P": 20.8}}, "ground_state": {"method": "r²SCAN", "program": "our DFT code", "energy_above_hull_meV_per_atom": 150, "magnetic_order": "none"}, "run_times": {"this_property": ["Our DFT code, r²SCAN single point with Bader charges (18 atoms, 288 k-points): 22 s on 16 vCPUs (Intel Xeon)."]}}